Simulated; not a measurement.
{"reaction": "BBr(CH2CH3)2 + Zn(C2H5)2 → B(CH2CH3)3 + Zn(C2H5)Br", "what": "Exchange of ligands in the gas: Br on B changes places with C2H5 on the Zn of Zn(C2H5)2.", "about": "One reaction of two uncharged molecules in the gas. The first is a precursor for atomic layer or chemical vapour deposition, a fragment of one or the product of its earlier exchanges, and the other a co-reactant, etchant, by-product or radical that it may meet. Such reactions run where doses overlap, and are only analogues of those on a surface. The reaction was listed by rule, so the same pair may react faster in another way, and its molecules may never have been made. Each is taken as a monomer, though some, such as BH3 and many of Al's, dimerise. Formulas show which atoms are joined, and no multiple bonds.", "method": {"program": "PySCF 2.15.1, in Gaussian basis sets with density fitting. Elements beyond Kr have scalar-relativistic core potentials, and lighter ones no relativity.", "search": "The learned potential OrbMol-v2 searched each molecule's shapes, conformers and spins. It sought the path from random guesses with the bonds half made, and by drawing the free molecules together, and followed each saddle down on both sides. Isomers of one complex are taken to interconvert freely.", "structures": "The lowest few forms of each molecule and the lowest path's saddles were relaxed in ωB97X-D3(BJ), in def2-TZVP with def2-SVP on C and H. So were that path's intermediates, and the reactants' complex and the deepest one where the potential binds them by over 34 kJ/mol, in one whole spin. That functional also gave the harmonic vibrations (by finite differences), the dipoles, the Mayer bond orders and the Hirshfeld charges, whose free atoms are spherical, spin-restricted Hartree–Fock ones.", "energies": "Single points on those structures in def2-TZVPD, with no counterpoise correction. ωB97M-V is the main method, and each molecule has the spin that is lowest in it. Open shells are unrestricted, and so is a singlet saddle, pair's complex or molecule with a partly filled d shell, where ωB97X-D3(BJ) finds that lower. Those states were tested for stability only in that functional, from which the others start. The d⁰ molecules of Cr, Ru and Os were tested too, unless a doubt says otherwise, but are taken as open shells only where all four functionals prefer that by 8 kJ/mol or more, since exact exchange favours it. Other singlet molecules are restricted and untested. r²SCAN has no exact exchange, and usually puts barriers too low. Spin–orbit coupling is left out, but for the levels of free O, OH and halogen atoms, which are from separate first-order PBE0 runs in our DFT code.", "CCSD(T)": "On restricted Hartree–Fock orbitals with a frozen core, in def2-TZVPP, plus MP2's change on going to def2-QZVPP. It isn't extrapolated to a complete basis. Transition metals' outer s and p shells, and the d shells of Ga to Br and In to I, are correlated in these valence bases with no counterpoise correction, which overbinds their saddles and complexes (by up to 26 kJ/mol, or 39%, in a few tests in MP2).", "thermal_terms": "Ideal gases at 1 bar, of rigid rotors with unscaled harmonic vibrations, each in one conformer. The entropy of modes under about 100 cm⁻¹ is damped by Grimme's formula. All the methods share these terms.", "rates": "Transition-state theory from the free reactants over each saddle, with Eckart's tunnelling. That is in series with their meeting, as hard spheres 5 Å across, and with the products' parting, by detailed balance with such a meeting (or for a single product, with its falling apart at kT/h). They're forward rates, in the limit of high pressure, with any complex in a steady state. An error of 10 kJ/mol changes one eightfold at 300 °C. The shared entropies' error can be tenfold too, and isn't in the spread."}, "known_errors": ["Against measurements on small molecules, ωB97M-V missed three of our five marks. Its reaction enthalpies are off by 7 kJ/mol on average (8%) in 27 cases with no transition metal, which passed, and by 20 (24%) in 14 with one, which missed. Its 16 rates of abstraction are off threefold on average, which passed. Its 12 other rates are off twentyfold, and their changes between like cases by 106%, which missed. The worst are its only two of transition metals: Ti(NMe2)4 with NH3 is ten million times too slow, for no known reason, and Fe(CO)4 with H2, which changes spin, 20,000 times too fast. Its 20 activation energies are off by 7 kJ/mol (42%), which missed. In that order CCSD(T), which lacks that Ti case, is off by 6%, 16%, elevenfold, eightfold and 21%. Four more cases have no calculated rate. Nearly all the rates are of silanes and germanes, and none is of Mo, W, Ru, Rh or Ir, nor of an exchange between centres, a silylation, an addition to an oxo or a transfer of O.", "In 47 random cases with a rate, most of them small, a separate search from other random starts gave one over ten times higher in 1 (2%), by 300,000 times, and over ten times lower in 2.", "DFT refines only the potential's lowest saddle for a stage, unless that fails. "], "molecules": {"BBr(CH2CH3)2": {"spin": "singlet", "reacting_bonds": ["B–Br 1.94 Å, order 1.27"], "charges_e": ["B +0.17"], "dipole_D": 1.91, "symmetry_number": 1}, "Zn(C2H5)2": {"spin": "singlet", "reacting_bonds": ["Zn–C 1.96 Å, order 0.97"], "charges_e": ["Zn +0.48"], "dipole_D": 0.13, "symmetry_number": 2}, "B(CH2CH3)3": {"spin": "singlet", "reacting_bonds": ["B–C 1.58 Å, order 1.12"], "charges_e": ["B +0.19"], "dipole_D": 0.02, "symmetry_number": 3}, "Zn(C2H5)Br": {"spin": "singlet", "reacting_bonds": ["Zn–Br 2.24 Å, order 1.04"], "charges_e": ["Zn +0.48"], "dipole_D": 2.51, "symmetry_number": 1}}, "reaction_enthalpy_at_298_K_kJ_mol": {"ωB97M-V": -97.3, "PW6B95-D3(BJ)": -97.3, "PBE0-D3(BJ)": -95.5, "r²SCAN-D4": -94.0, "CCSD(T)": -88.7, "range": "8.6 kJ/mol, 9% of their mean size", "signs": "agree"}, "of_which_zero_point_kJ_mol": 3.0, "reaction_entropy_at_298_K_J_mol_K": -21.4, "ωB97M-V_reaction_free_energy_at_1_bar_kJ_mol": {"100 °C": -89.4, "200 °C": -87.3, "300 °C": -85.1, "400 °C": -83.0}, "paths": [{"whole_spin": "singlet", "tries": 224, "path": "The lowest found. A lower one may exist.", "stages": [{"saddle_between": "the reactants' complex and the products' complex, by descents on the potential, whose saddle is like this one", "imaginary_mode_cm-1": "198i", "enthalpy_over_the_free_reactants_at_298_K_kJ_mol": {"ωB97M-V": -3.0, "PW6B95-D3(BJ)": -5.2, "PBE0-D3(BJ)": -5.0, "r²SCAN-D4": -6.0, "range": "3.0 kJ/mol, of values near zero", "signs": "agree"}, "of_which_zero_point_kJ_mol": 6.1, "entropy_at_298_K_J_mol_K": -204.3, "parting": ["B–Br 2.02 Å, order 1.01", "Zn–C 2.01 Å, order 0.82"], "forming": ["B–C 2.45 Å, order 0.20", "Zn–Br 2.72 Å, order 0.25"], "charge_on_the_first_reactants_atoms_e": -0.03, "structure_Å": "C 0.00 0.00 0.00; H 0.30 0.94 -0.49; H 0.09 -0.80 -0.75; H -1.07 0.09 0.25; C 0.85 -0.28 1.24; H 0.81 0.56 1.95; H 1.92 -0.34 0.94; B 0.59 -1.64 1.99; Br 1.88 -1.92 3.52; C 0.14 -2.97 1.26; H -0.76 -2.76 0.65; H -0.14 -3.79 1.94; C 1.28 -3.47 0.35; H 1.58 -2.70 -0.38; H 2.17 -3.72 0.95; H 0.99 -4.37 -0.20; Zn -0.70 -2.66 3.94; C -0.67 -4.32 4.98; H -1.70 -4.70 5.11; H -0.32 -4.06 5.99; C 0.22 -5.41 4.37; H -0.15 -5.75 3.39; H 1.25 -5.05 4.22; H 0.29 -6.30 5.02; C -1.44 -0.96 3.16; H -2.50 -1.26 3.29; H -1.41 -0.66 2.11; C -1.13 0.24 4.07; H -1.35 0.01 5.13; H -1.70 1.14 3.80; H -0.06 0.51 4.04"}], "lowest_complexes_found": [{"what": "the reactants' complex", "enthalpy_over_the_free_reactants_at_298_K_kJ_mol": {"ωB97M-V": -24.3, "PW6B95-D3(BJ)": -25.9, "PBE0-D3(BJ)": -21.9, "r²SCAN-D4": -22.4, "range": "4.0 kJ/mol, 17% of their mean size", "signs": "agree"}, "entropy_at_298_K_J_mol_K": -183.3, "parting": ["B–Br 1.95 Å, order 1.16", "Zn–C 1.97 Å, order 0.95"], "forming": ["B–C 3.35 Å, order 0.00", "Zn–Br 3.02 Å, order 0.10"], "charge_on_the_first_reactants_atoms_e": 0.09}]}], "rates": {"°C": [100, 200, 300, 400], "log10_rate_constant_cm3_per_molecule_and_s": {"ωB97M-V": [-16.7, -16.6, -16.5, -16.5], "PW6B95-D3(BJ)": [-16.4, -16.4, -16.3, -16.3], "PBE0-D3(BJ)": [-16.4, -16.4, -16.4, -16.3], "r²SCAN-D4": [-16.3, -16.3, -16.3, -16.2], "range": [0.4, 0.3, 0.2, 0.3]}, "ωB97M-V_log10_chance_per_collision": [-7.1, -7.1, -7.1, -7.0], "ωB97M-V_limited_at_300_°C_by": "a saddle", "ωB97M-V_tunnelling_factor_at_the_highest_saddle": [1.0, 1.0, 1.0, 1.0]}, "doubts": ["Some of these results are doubtful; see the notes after them."], "notes_on_the_results": {"doubts": ["Its highest saddle lies below the free reactants in electronic energy, where transition-state theory overstates the rate. No barrier was sought on the way into the complex before it."]}, "run_times": ["search over shapes, conformers and spins, with the learned potential OrbMol-v2, 4 runs (9 to 22 atoms): 22 to 87 s each on 4 vCPUs (AMD EPYC, Intel Xeon).", "ωB97X-D3(BJ) relaxations and vibrations, and single points in four functionals, in PySCF, 3 runs (15 to 22 atoms): 303 to 766 s each on 8 vCPUs (AMD EPYC).", "ωB97X-D3(BJ) relaxations and vibrations, and single points in four functionals, in PySCF (9 atoms): 320 s on 4 vCPUs (AMD EPYC).", "search for a reaction's path, with the learned potential OrbMol-v2, 2 runs (31 atoms): 880 to 1,675 s each on 16 vCPUs (AMD EPYC, Intel Xeon).", "ωB97X-D3(BJ) saddle search and vibrations, and single points in four functionals, in PySCF (31 atoms): 3,246 s on 16 vCPUs (AMD EPYC).", "ωB97X-D3(BJ) relaxation of a complex, its vibrations, and single points in four functionals, in PySCF (31 atoms): 4,406 s on 16 vCPUs (Intel Xeon).", "CCSD(T) in a triple-zeta basis, and MP2 in that and a quadruple-zeta one, in PySCF, 3 runs (9 to 16 atoms): 474 to 2,319 s each on 16 vCPUs (AMD EPYC, Intel Xeon).", "CCSD(T) in a triple-zeta basis, and MP2 in that and a quadruple-zeta one, in PySCF (22 atoms): 1,691 s on 32 vCPUs (AMD EPYC)."]}